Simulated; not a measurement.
{"material": "P6₃cm GdInO₃(10-10) on Imma Zn₂SnO₄(001) [spinel (100)]", "family": "junctions of semiconductors and insulators", "design": {"substrate": "Zn2SnO4", "film": "GdInO3", "fit": 1}, "method": "One abrupt interface between two stoichiometric slabs in vacuum, at 0 K, with the film strained to the substrate. Indices are on the axes of each space group's standard setting. Each crystal was relaxed beforehand in r²SCAN+rVV10 in VASP. The learned potential PET-MAD ranked its faces and endings, and with D3 chose the arrangement, and but for magnetic metals and some other magnets set the film's thinning and inner displacements and each slab's far face, which DFT holds as they are. r²SCAN+rVV10 in our DFT code (PAW, 480 eV, dipole correction) relaxed up to 6 Å on each side of the interface, and the same atoms of each slab alone, for up to three pairs of endings. The values are those of the pair with the highest work of separation less the cost of its two cuts, which is the potential's less what the bare slabs gain in DFT. Band edges are those of the unstrained bulk crystals in HSE06, plus any spin–orbit shift from r²SCAN in VASP, lined up by the atoms' potentials in each slab's middle, and followed to the interface along any field there.", "check_against_measurements": {"summary": "The valence offsets were compared with published measurements on 103 pairs, whatever face was measured, and the conduction offsets on 40, many of them derived from measured gaps. They were 0.91 and 0.93 eV off (root mean square). Half of the valence offsets were within 0.38 eV, but 19 missed by over 1 eV, and the worst by 3.9 eV. Sorted afterwards, those with a face that is said to be made neutral by a partly filled plane, or with a warning of a field, did no better than predicting no change, and those with a gap of over 6 eV were about 1.2 eV off. The work and the dipole are unchecked. About a fifth of the library was added after this comparison: most of its magnets, ordered alloys and semimetals, every crystal of over 24 atoms, and those with Pr, Nd or a noble gas.", "properties": {"valence offset": {"bar": "missed, with a mean error in a change of 0.92 eV, against a bar of 0.35 and 1.76 for predicting no change", "least_change_taken_as_resolved": "0.95 eV"}, "conduction offset": {"bar": "missed, with a mean error in a change of 0.70 eV, against a bar of 0.35 and 1.42 for predicting no change", "least_change_taken_as_resolved": "0.95 eV"}}}, "known_limit": "Where our DFT code holds a lanthanide's 4f shell in the core, it uses pslibrary's PAW files with an added f projector. That projector was set by agreement with VASP, so a repeat in VASP isn't wholly independent. Our DFT code often warns that a k-mesh, which is shifted off Γ, lacks the crystal's symmetry. For 107 bulk crystals with that warning, the HSE06 gaps were within 0.1 eV of VASP's. Its effect on the slabs is untested.", "warnings": ["The 4f electrons of Gd are held in the core, as for a trivalent atom, by pslibrary's PAW files with an added f projector that was set by agreement with VASP.", "Zn₂SnO₄ is a small ordered cell, which stands for a crystal whose mixed atoms are usually disordered. Its gap and band edges may differ from a random one's by a few tenths of an eV.", "Only those faces of GdInO₃ that have small cells were tried, so it may have one of lower energy.", "Nothing tests how far the two crystals would react in time, or whether this interface could be grown. Other faces, endings or oxygen contents can give very different values."], "caution": "Some of these results are doubtful; see the notes after them.", "substrate": {"formula": "Zn2SnO4", "space_group": "Imma", "lattice_lengths_A": [5.984, 6.236, 8.66], "face": "(001)", "cells_in_the_ending": 1, "outer_planes_before_relaxing": "Zn, Zn₂O₄ at 0.9 Å, Zn at 1.9 Å", "on_the_relaxed_bare_face": "each element's outermost atom lies at a depth of 0.0 Å for O, 0.3 Å for Zn and 2.9 Å for Sn", "hse06_gap_eV": 2.82, "r2scan_rvv10_gap_without_spin_orbit_coupling_eV": 1.53, "spin_orbit_coupling_included": true, "bare_ionisation_energy_eV": 6.52, "bare_electron_affinity_eV": 3.7}, "film": {"formula": "GdInO3", "space_group": "P6_3cm", "lattice_lengths_A": [6.323, 6.323, 12.297], "face": "(10-10)", "cells_in_the_ending": 1, "outer_planes_before_relaxing": "Gd₂In₂O₆, Gd₂In₂O₄ at 1.8 Å, O₂ at 2.0 Å", "on_the_relaxed_bare_face": "each element's outermost atom lies at a depth of 0.0 Å for O, 0.2 Å for In and 0.3 Å for Gd", "note": "The lattice lengths are the unstrained crystal's, and the bare levels the strained film's.", "hse06_gap_eV": 3.54, "r2scan_rvv10_gap_without_spin_orbit_coupling_eV": 2.57, "spin_orbit_coupling_included": true, "bare_ionisation_energy_eV": 6.38, "bare_electron_affinity_eV": 2.84}, "fit": "1 cell of GdInO₃(10-10) on 2 of Zn₂SnO₄(001), with [1-210] along [010], in 74.6 Å² and 288 atoms; the film is strained by −1.4% and −2.7% in the plane and +2.3% along its normal", "values": {"valence_offset_eV": -0.07, "conduction_offset_eV": 0.65, "work_of_separation_J_per_m2": 1.74, "shortest_distance_across_A": 2.0, "interface_dipole_eV": -0.21, "alignment": "between types I and II, as the two valence edges are nearly level"}, "standard_errors": {"work_of_separation_J_per_m2": 0.02, "valence_offset_eV": 0.04, "conduction_offset_eV": 0.04, "interface_dipole_eV": 0.02, "shortest_distance_across_A": 0.02}, "definitions": {"valence_offset_eV": "The film's valence edge less the substrate's.", "conduction_offset_eV": "The film's conduction edge less the substrate's.", "work_of_separation_J_per_m2": "The energy to part the interface into two relaxed slabs, with the film still strained.", "shortest_distance_across_A": "The shortest distance between an atom of the substrate and one of the film.", "interface_dipole_eV": "How far joining raises the film's levels against the substrate's, from where a common vacuum level puts them.", "standard_errors": "Rough allowances for tied endings, a field in a slab, charge in r²SCAN's bands or a semimetal's gap on the k-mesh. They aren't statistical, and leave out the method's own error."}, "search": ["the learned potential PET-MAD, with D3's dispersion, relaxed 48 placings of 6 pairs of endings, and has a work of separation of 1.71 J/m² for this one", "Zn₂SnO₄ ends, before relaxing and in one cell of its face, in Zn, Zn₂O₄ at 0.9 Å, Zn at 1.9 Å", "GdInO₃ ends, before relaxing and in one cell of its face, in Gd₂In₂O₆, Gd₂In₂O₄ at 1.8 Å, O₂ at 2.0 Å", "Zn₂SnO₄'s indices are on its ordered cell's axes, and its (001) is the (100) face of its parent spinel", "the potential has no spin, and was given Y in place of Gd"], "other_endings": ["in the same DFT with GdInO₃ ending in Gd₂In₂O₄, O₂ at 0.3 Å, Gd₂In₂O₆ at 2.0 Å, which ranks 0.01 J/m² behind: valence offset −0.15 eV, conduction offset +0.58 eV, dipole −0.25 eV and work of separation 1.72 J/m², with a bare ionisation energy of 6.41 eV for GdInO₃ and O–Zn nearest across (its joined cell's furthest atom, of O, moved 1.11 Å; less sure, for a rearranged bare slab)", "in the same DFT with GdInO₃ ending in Gd₂In₂O₄, O₂ at 0.3 Å, Gd₂In₂O₄ at 1.9 Å, O₂ at 2.1 Å, which ranks 0.03 J/m² behind: valence offset −0.11 eV, conduction offset +0.61 eV, dipole −0.26 eV and work of separation 1.71 J/m², with a bare ionisation energy of 6.37 eV for GdInO₃ and O–Zn nearest across (its joined cell's furthest atom, of O, moved 1.13 Å; less sure, for a rearranged bare slab)", "another pair of endings ties with the first, in this ranking or in the potential's alone, so its values could have come first"], "bonding": "shortest distance across 2.00 Å (O–Zn, the film's atom first); contacts within 1.17 times their covalent radii and 0.7 Å of both atoms' shortest: O–Zn 8.0 per nm² at 2.00–2.04 Å, In–O 5.4 per nm² at 2.22–2.26 Å, Gd–O 5.4 per nm² at 2.78–3.04 Å, Gd–Zn 2.7 per nm² at 2.99 Å", "structure": {"cell_A": [[0.0, 6.236, 0.0], [-11.969, 0.0, 0.0], [0.0, 0.0, 60.48]], "symbols": "O O Sn Sn O O Zn O O Zn Zn O O Zn O O Sn Sn O O Zn O O Zn Zn O O Zn O O Sn Sn O O Zn O O Zn Zn O O Zn O O Sn Sn O O Zn O O Zn Zn O O Zn O O Sn Sn O O Zn O O Zn Zn O O Zn O O Sn Sn O O Zn O O Zn Zn O O Zn O O Sn Sn O O Zn O O Zn Zn O O Zn O O Sn Sn O O Zn O O Zn Zn O O Zn O O Sn Sn O O Zn O O Zn Zn O O Zn O O Sn Sn O O Zn O O Zn Zn O O Zn O O Sn Sn O O Zn O O Zn Zn O O Zn O O Sn Sn O O Zn O O Zn Zn O O Zn O O Gd Gd O O In In O O O O In In Gd Gd O O O O Gd Gd In In O O O O O O O O Gd Gd O O In In O O O O In In Gd Gd O O O O Gd Gd In In O O O O O O O O Gd Gd O O In In O O O O In In Gd Gd O O O O Gd Gd In In O O O O O O O O Gd Gd O O In In O O O O In In Gd Gd O O O O Gd Gd In In O O O O O O", "substrate_atoms": 168, "positions_from_the_learned_potential_A": [[-1.34, 4.68, 6.94], [-4.65, 4.68, 6.95], [-5.99, 6.23, 7.16], [-5.99, 3.12, 7.16], [-4.67, 1.56, 7.01], [-1.32, 1.56, 7.01], [-2.99, 4.67, 8.12], [-5.99, 0.1, 9.16], [-5.99, 3.01, 9.16], [-4.46, 1.56, 9.16], [-1.53, 1.56, 9.15], [-3.0, 3.03, 9.28], [-3.0, 0.08, 9.28], [-5.98, 4.68, 10.19], [-4.38, 1.56, 11.32], [-1.6, 1.56, 11.32], [-2.99, 3.12, 11.33], [-2.99, 6.24, 11.33], [-1.6, 4.68, 11.37], [-4.38, 4.68, 11.37], [-5.98, 1.56, 12.55], [-2.99, 3.22, 13.37], [-2.99, 6.13, 13.37], [-1.5, 4.68, 13.49], [-4.49, 4.68, 13.49], [-5.98, 6.13, 13.62], [-5.98, 3.22, 13.62], [-2.99, 1.56, 14.44], [-1.4, 4.68, 15.65], [-4.59, 4.68, 15.65], [-5.98, 0.0, 15.66], [-5.98, 3.12, 15.66], [-4.59, 1.56, 15.67], [-1.4, 1.56, 15.67], [-2.99, 4.68, 16.88], [-5.98, 0.11, 17.7], [-5.98, 3.01, 17.7], [-4.49, 1.56, 17.82], [-1.5, 1.56, 17.82], [-2.99, 3.01, 17.95], [-2.99, 0.11, 17.95], [-5.98, 4.68, 18.77], [-4.39, 1.56, 19.98], [-1.59, 1.56, 19.98], [-2.99, 3.12, 19.99], [-2.99, 0.0, 19.99], [-1.59, 4.68, 20.0], [-4.39, 4.68, 20.0], [-5.98, 1.56, 21.21], [-2.99, 3.22, 22.03], [-2.99, 6.13, 22.03], [-1.5, 4.68, 22.15], [-4.49, 4.68, 22.15], [-5.98, 6.13, 22.28], [-5.98, 3.22, 22.28], [-2.99, 1.56, 23.1], [-1.4, 4.68, 24.31], [-4.59, 4.68, 24.31], [-5.98, 0.0, 24.32], [-5.98, 3.12, 24.32], [-4.59, 1.56, 24.33], [-1.4, 1.56, 24.33], [-2.99, 4.68, 25.54], [-6.0, 0.13, 26.36], [-5.99, 3.01, 26.35], [-4.49, 1.54, 26.5], [-1.53, 1.5, 26.44], [-2.98, 2.96, 26.57], [-3.02, 0.07, 26.65], [-6.02, 4.68, 27.37], [-4.37, 1.57, 28.66], [-1.61, 1.45, 28.64], [-2.91, 3.07, 28.6], [-3.0, 6.15, 28.7], [-1.6, 4.62, 28.58], [-4.4, 4.58, 28.55], [-6.01, 1.91, 29.76], [-2.94, 3.15, 30.68], [-3.4, 5.99, 30.72], [-1.07, 3.85, 31.21], [-4.59, 4.47, 30.57], [-5.99, 0.89, 31.43], [-6.24, 3.64, 30.77], [-3.76, 1.49, 31.68], [-7.32, 4.68, 6.94], [-10.63, 4.68, 6.95], [-0.0, 6.23, 7.16], [-0.0, 3.12, 7.16], [-10.65, 1.56, 7.01], [-7.31, 1.56, 7.01], [-8.98, 4.67, 8.12], [-0.0, 0.1, 9.16], [-0.0, 3.01, 9.16], [-10.45, 1.56, 9.16], [-7.51, 1.56, 9.15], [-8.98, 3.03, 9.28], [-8.98, 0.08, 9.28], [-0.0, 4.68, 10.19], [-10.37, 1.56, 11.32], [-7.59, 1.56, 11.32], [-8.98, 3.12, 11.33], [-8.98, 6.24, 11.33], [-7.59, 4.68, 11.37], [-10.37, 4.68, 11.37], [-11.97, 1.56, 12.55], [-8.98, 3.22, 13.37], [-8.98, 6.13, 13.37], [-7.48, 4.68, 13.49], [-10.47, 4.68, 13.49], [-11.97, 6.13, 13.62], [-11.97, 3.22, 13.62], [-8.98, 1.56, 14.44], [-7.38, 4.68, 15.65], [-10.57, 4.68, 15.65], [-11.97, 0.0, 15.66], [-11.97, 3.12, 15.66], [-10.57, 1.56, 15.67], [-7.38, 1.56, 15.67], [-8.98, 4.68, 16.88], [-11.97, 0.11, 17.7], [-11.97, 3.01, 17.7], [-10.47, 1.56, 17.82], [-7.48, 1.56, 17.82], [-8.98, 3.01, 17.95], [-8.98, 0.11, 17.95], [-11.97, 4.68, 18.77], [-10.38, 1.56, 19.98], [-7.58, 1.56, 19.98], [-8.98, 3.12, 19.99], [-8.98, 0.0, 19.99], [-7.58, 4.68, 20.0], [-10.38, 4.68, 20.0], [-11.97, 1.56, 21.21], [-8.98, 3.22, 22.03], [-8.98, 6.13, 22.03], [-7.48, 4.68, 22.15], [-10.47, 4.68, 22.15], [-11.97, 6.13, 22.28], [-11.97, 3.22, 22.28], [-8.98, 1.56, 23.1], [-7.38, 4.68, 24.31], [-10.57, 4.68, 24.31], [-11.97, 0.0, 24.32], [-11.97, 3.12, 24.32], [-10.57, 1.56, 24.33], [-7.38, 1.56, 24.33], [-8.98, 4.68, 25.54], [-0.01, 0.12, 26.35], [-0.02, 2.99, 26.35], [-10.48, 1.58, 26.5], [-7.52, 1.62, 26.44], [-9.01, 3.05, 26.65], [-8.97, 0.16, 26.57], [-0.03, 4.67, 27.37], [-10.36, 1.55, 28.66], [-7.59, 1.67, 28.64], [-8.99, 3.21, 28.71], [-8.9, 0.05, 28.6], [-7.58, 4.74, 28.59], [-10.38, 4.78, 28.55], [-0.03, 1.19, 29.76], [-9.38, 3.37, 30.73], [-8.93, 6.21, 30.68], [-7.07, 5.49, 31.2], [-10.57, 4.88, 30.58], [-0.26, 5.7, 30.78], [-11.96, 2.21, 31.43], [-9.76, 1.62, 31.68], [-4.68, 5.67, 53.54], [-10.67, 3.64, 53.53], [-3.97, 1.54, 53.2], [-9.95, 1.53, 53.2], [-6.24, 1.76, 53.43], [-0.26, 1.31, 53.43], [-6.68, 5.92, 53.32], [-0.69, 3.38, 53.31], [-8.68, 5.94, 53.26], [-2.69, 3.37, 53.26], [-2.78, 0.42, 51.72], [-8.76, 2.66, 51.72], [-0.71, 0.44, 51.61], [-6.7, 2.64, 51.6], [-9.85, 4.65, 51.62], [-3.87, 4.66, 51.62], [-0.38, 4.6, 51.55], [-6.37, 4.71, 51.55], [-10.59, 0.57, 51.35], [-4.61, 2.51, 51.35], [-3.42, 1.54, 49.69], [-9.41, 1.54, 49.69], [-6.66, 5.72, 49.71], [-0.68, 3.59, 49.71], [-7.04, 1.59, 49.75], [-1.05, 1.48, 49.75], [-4.59, 5.85, 49.73], [-10.58, 3.46, 49.73], [-8.71, 5.51, 49.72], [-2.72, 3.81, 49.71], [-4.6, 2.47, 48.04], [-10.59, 0.58, 48.04], [-3.86, 4.66, 47.88], [-9.85, 4.65, 47.88], [-6.34, 4.69, 47.88], [-0.36, 4.61, 47.88], [-6.67, 2.57, 47.88], [-0.68, 0.49, 47.88], [-8.71, 2.68, 47.72], [-2.73, 0.44, 47.72], [-2.73, 3.56, 46.18], [-8.71, 5.79, 46.18], [-0.68, 3.61, 46.01], [-6.67, 5.69, 46.02], [-9.85, 1.54, 46.02], [-3.86, 1.55, 46.02], [-0.36, 1.49, 46.02], [-6.34, 1.57, 46.02], [-10.58, 3.7, 45.86], [-4.6, 5.58, 45.86], [-3.44, 4.66, 44.15], [-9.42, 4.66, 44.15], [-6.66, 2.57, 44.15], [-0.68, 0.49, 44.15], [-7.04, 4.7, 44.15], [-1.05, 4.62, 44.15], [-4.59, 2.72, 44.15], [-10.59, 0.33, 44.15], [-8.71, 2.41, 44.15], [-2.72, 0.71, 44.15], [-4.6, 5.58, 42.44], [-10.59, 3.7, 42.44], [-3.86, 1.55, 42.28], [-9.85, 1.54, 42.28], [-6.34, 1.57, 42.28], [-0.36, 1.49, 42.28], [-6.67, 5.69, 42.28], [-0.68, 3.61, 42.28], [-8.71, 5.79, 42.12], [-2.73, 3.56, 42.12], [-2.73, 0.44, 40.58], [-8.71, 2.68, 40.58], [-0.68, 0.49, 40.41], [-6.67, 2.57, 40.42], [-9.85, 4.65, 40.42], [-3.86, 4.66, 40.42], [-0.36, 4.61, 40.42], [-6.34, 4.69, 40.41], [-10.58, 0.58, 40.26], [-4.6, 2.47, 40.26], [-3.44, 1.55, 38.55], [-9.42, 1.54, 38.55], [-6.66, 5.69, 38.55], [-0.68, 3.61, 38.55], [-7.04, 1.58, 38.55], [-1.05, 1.51, 38.55], [-4.59, 5.84, 38.55], [-10.59, 3.45, 38.55], [-8.71, 5.53, 38.55], [-2.72, 3.83, 38.55], [-4.62, 2.51, 36.89], [-10.6, 0.58, 36.89], [-3.87, 4.68, 36.76], [-9.86, 4.64, 36.76], [-6.34, 4.72, 36.68], [-0.36, 4.6, 36.68], [-6.68, 2.6, 36.66], [-0.69, 0.48, 36.66], [-8.72, 2.64, 36.56], [-2.74, 0.45, 36.56], [-2.72, 3.57, 35.09], [-8.71, 5.75, 35.1], [-0.66, 3.53, 34.84], [-6.65, 5.79, 34.83], [-9.86, 1.48, 34.9], [-3.87, 1.61, 34.9], [-0.29, 1.45, 34.79], [-6.28, 1.64, 34.79], [-10.56, 3.67, 34.76], [-4.57, 5.65, 34.75], [-3.32, 4.75, 33.26], [-9.3, 4.57, 33.26], [-6.58, 2.58, 32.74], [-0.59, 0.51, 32.74], [-7.09, 4.75, 33.07], [-1.1, 4.58, 33.08], [-4.49, 2.87, 32.99], [-10.48, 0.22, 32.99], [-8.62, 2.35, 33.17], [-2.64, 0.74, 33.17]], "relaxed_positions_A": [[-1.34, 4.68, 6.94], [-4.65, 4.68, 6.95], [-5.99, 6.23, 7.16], [-5.99, 3.12, 7.16], [-4.67, 1.56, 7.01], [-1.32, 1.56, 7.01], [-2.99, 4.67, 8.12], [-5.99, 0.1, 9.16], [-5.99, 3.01, 9.16], [-4.46, 1.56, 9.16], [-1.53, 1.56, 9.15], [-3.0, 3.03, 9.28], [-3.0, 0.08, 9.28], [-5.98, 4.68, 10.19], [-4.38, 1.56, 11.32], [-1.6, 1.56, 11.32], [-2.99, 3.12, 11.33], [-2.99, 6.24, 11.33], [-1.6, 4.68, 11.37], [-4.38, 4.68, 11.37], [-5.98, 1.56, 12.55], [-2.99, 3.22, 13.37], [-2.99, 6.13, 13.37], [-1.5, 4.68, 13.49], [-4.49, 4.68, 13.49], [-5.98, 6.13, 13.62], [-5.98, 3.22, 13.62], [-2.99, 1.56, 14.44], [-1.4, 4.68, 15.65], [-4.59, 4.68, 15.65], [-5.98, 0.0, 15.66], [-5.98, 3.12, 15.66], [-4.59, 1.56, 15.67], [-1.4, 1.56, 15.67], [-2.99, 4.68, 16.88], [-5.98, 0.11, 17.7], [-5.98, 3.01, 17.7], [-4.49, 1.56, 17.82], [-1.5, 1.56, 17.82], [-2.99, 3.01, 17.95], [-2.99, 0.11, 17.95], [-5.98, 4.68, 18.77], [-4.39, 1.56, 19.98], [-1.59, 1.56, 19.98], [-2.99, 3.12, 19.99], [-2.99, 0.0, 19.99], [-1.59, 4.68, 20.0], [-4.39, 4.68, 20.0], [-5.98, 1.56, 21.21], [-2.99, 3.22, 22.03], [-2.99, 6.13, 22.03], [-1.5, 4.68, 22.15], [-4.49, 4.68, 22.15], [-5.98, 6.13, 22.28], [-5.98, 3.22, 22.28], [-2.99, 1.56, 23.1], [-1.4, 4.68, 24.31], [-4.59, 4.68, 24.31], [-5.98, 0.0, 24.32], [-5.98, 3.12, 24.32], [-4.59, 1.56, 24.33], [-1.4, 1.56, 24.33], [-2.99, 4.68, 25.54], [-6.0, 0.12, 26.35], [-5.99, 3.0, 26.35], [-4.49, 1.53, 26.5], [-1.53, 1.5, 26.44], [-2.98, 2.96, 26.57], [-3.02, 0.07, 26.65], [-6.02, 4.68, 27.37], [-4.37, 1.56, 28.66], [-1.61, 1.45, 28.64], [-2.91, 3.07, 28.6], [-3.0, 6.15, 28.71], [-1.6, 4.62, 28.58], [-4.39, 4.58, 28.54], [-6.0, 1.91, 29.76], [-2.94, 3.16, 30.68], [-3.41, 5.97, 30.72], [-1.07, 3.85, 31.22], [-4.62, 4.48, 30.54], [-6.0, 0.89, 31.42], [-6.26, 3.64, 30.77], [-3.74, 1.49, 31.67], [-7.32, 4.68, 6.94], [-10.63, 4.68, 6.95], [-0.0, 6.23, 7.16], [-0.0, 3.12, 7.16], [-10.65, 1.56, 7.01], [-7.31, 1.56, 7.01], [-8.98, 4.67, 8.12], [-0.0, 0.1, 9.16], [-0.0, 3.01, 9.16], [-10.45, 1.56, 9.16], [-7.51, 1.56, 9.15], [-8.98, 3.03, 9.28], [-8.98, 0.08, 9.28], [-0.0, 4.68, 10.19], [-10.37, 1.56, 11.32], [-7.59, 1.56, 11.32], [-8.98, 3.12, 11.33], [-8.98, 6.24, 11.33], [-7.59, 4.68, 11.37], [-10.37, 4.68, 11.37], [-11.97, 1.56, 12.55], [-8.98, 3.22, 13.37], [-8.98, 6.13, 13.37], [-7.48, 4.68, 13.49], [-10.47, 4.68, 13.49], [-11.97, 6.13, 13.62], [-11.97, 3.22, 13.62], [-8.98, 1.56, 14.44], [-7.38, 4.68, 15.65], [-10.57, 4.68, 15.65], [-11.97, 0.0, 15.66], [-11.97, 3.12, 15.66], [-10.57, 1.56, 15.67], [-7.38, 1.56, 15.67], [-8.98, 4.68, 16.88], [-11.97, 0.11, 17.7], [-11.97, 3.01, 17.7], [-10.47, 1.56, 17.82], [-7.48, 1.56, 17.82], [-8.98, 3.01, 17.95], [-8.98, 0.11, 17.95], [-11.97, 4.68, 18.77], [-10.38, 1.56, 19.98], [-7.58, 1.56, 19.98], [-8.98, 3.12, 19.99], [-8.98, 0.0, 19.99], [-7.58, 4.68, 20.0], [-10.38, 4.68, 20.0], [-11.97, 1.56, 21.21], [-8.98, 3.22, 22.03], [-8.98, 6.13, 22.03], [-7.48, 4.68, 22.15], [-10.47, 4.68, 22.15], [-11.97, 6.13, 22.28], [-11.97, 3.22, 22.28], [-8.98, 1.56, 23.1], [-7.38, 4.68, 24.31], [-10.57, 4.68, 24.31], [-11.97, 0.0, 24.32], [-11.97, 3.12, 24.32], [-10.57, 1.56, 24.33], [-7.38, 1.56, 24.33], [-8.98, 4.68, 25.54], [-0.01, 0.12, 26.35], [-0.02, 2.99, 26.35], [-10.48, 1.58, 26.5], [-7.52, 1.62, 26.44], [-9.0, 3.05, 26.65], [-8.97, 0.16, 26.57], [-0.03, 4.68, 27.37], [-10.35, 1.55, 28.66], [-7.6, 1.67, 28.64], [-8.99, 3.21, 28.71], [-8.9, 0.05, 28.6], [-7.59, 4.74, 28.58], [-10.38, 4.77, 28.54], [-0.02, 1.2, 29.76], [-9.39, 3.38, 30.72], [-8.93, 6.19, 30.68], [-7.07, 5.49, 31.22], [-10.6, 4.88, 30.55], [-0.28, 5.7, 30.77], [-11.98, 2.21, 31.42], [-9.73, 1.61, 31.67], [-4.67, 5.68, 53.61], [-10.65, 3.64, 53.61], [-3.95, 1.55, 53.27], [-9.94, 1.54, 53.27], [-6.23, 1.76, 53.5], [-0.24, 1.32, 53.5], [-6.66, 5.93, 53.39], [-0.68, 3.39, 53.38], [-8.66, 5.94, 53.34], [-2.68, 3.38, 53.33], [-2.77, 0.42, 51.79], [-8.75, 2.66, 51.79], [-0.7, 0.44, 51.68], [-6.68, 2.64, 51.68], [-9.84, 4.66, 51.69], [-3.85, 4.66, 51.69], [-0.37, 4.6, 51.62], [-6.35, 4.71, 51.62], [-10.57, 0.57, 51.42], [-4.59, 2.51, 51.42], [-3.41, 1.54, 49.76], [-9.39, 1.54, 49.76], [-6.65, 5.72, 49.78], [-0.66, 3.59, 49.78], [-7.03, 1.6, 49.82], [-1.04, 1.48, 49.82], [-4.58, 5.85, 49.8], [-10.57, 3.46, 49.8], [-8.69, 5.51, 49.79], [-2.71, 3.81, 49.79], [-4.59, 2.47, 48.11], [-10.57, 0.59, 48.11], [-3.85, 4.67, 47.95], [-9.83, 4.66, 47.95], [-6.33, 4.69, 47.95], [-0.34, 4.62, 47.95], [-6.65, 2.58, 47.95], [-0.67, 0.49, 47.96], [-8.7, 2.68, 47.79], [-2.72, 0.44, 47.79], [-2.72, 3.56, 46.25], [-8.7, 5.8, 46.25], [-0.67, 3.61, 46.08], [-6.65, 5.69, 46.09], [-9.83, 1.54, 46.09], [-3.85, 1.55, 46.09], [-0.34, 1.5, 46.09], [-6.33, 1.57, 46.09], [-10.57, 3.7, 45.93], [-4.59, 5.59, 45.93], [-3.42, 4.67, 44.22], [-9.4, 4.67, 44.22], [-6.65, 2.58, 44.22], [-0.66, 0.5, 44.22], [-7.02, 4.7, 44.22], [-1.04, 4.63, 44.22], [-4.58, 2.72, 44.22], [-10.57, 0.33, 44.22], [-8.7, 2.41, 44.22], [-2.71, 0.71, 44.22], [-4.59, 5.59, 42.51], [-10.57, 3.7, 42.51], [-3.85, 1.55, 42.35], [-9.83, 1.54, 42.35], [-6.33, 1.57, 42.35], [-0.34, 1.5, 42.35], [-6.65, 5.69, 42.35], [-0.67, 3.61, 42.36], [-8.7, 5.8, 42.19], [-2.72, 3.56, 42.19], [-2.72, 0.44, 40.65], [-8.7, 2.68, 40.65], [-0.67, 0.49, 40.48], [-6.65, 2.58, 40.49], [-9.83, 4.66, 40.49], [-3.85, 4.67, 40.49], [-0.34, 4.62, 40.49], [-6.33, 4.69, 40.49], [-10.57, 0.58, 40.33], [-4.59, 2.47, 40.33], [-3.42, 1.55, 38.62], [-9.4, 1.55, 38.62], [-6.65, 5.69, 38.62], [-0.66, 3.61, 38.62], [-7.02, 1.58, 38.62], [-1.04, 1.51, 38.62], [-4.58, 5.84, 38.62], [-10.57, 3.45, 38.62], [-8.7, 5.53, 38.62], [-2.71, 3.83, 38.62], [-4.62, 2.51, 36.93], [-10.61, 0.59, 36.93], [-3.86, 4.69, 36.79], [-9.85, 4.64, 36.8], [-6.34, 4.73, 36.72], [-0.36, 4.59, 36.73], [-6.67, 2.6, 36.71], [-0.69, 0.48, 36.71], [-8.71, 2.63, 36.6], [-2.72, 0.46, 36.59], [-2.71, 3.59, 35.1], [-8.7, 5.74, 35.1], [-0.66, 3.54, 34.86], [-6.64, 5.79, 34.86], [-9.86, 1.48, 34.92], [-3.87, 1.61, 34.91], [-0.3, 1.44, 34.82], [-6.29, 1.65, 34.81], [-10.56, 3.69, 34.77], [-4.57, 5.64, 34.76], [-3.32, 4.75, 33.22], [-9.31, 4.58, 33.23], [-6.57, 2.58, 32.75], [-0.58, 0.52, 32.75], [-7.07, 4.75, 33.08], [-1.08, 4.59, 33.08], [-4.5, 2.85, 32.98], [-10.49, 0.25, 32.98], [-8.61, 2.34, 33.15], [-2.62, 0.76, 33.15]], "largest_force_eV_per_A": 0.02}, "notes_on_the_results": {"warnings": ["Alone, the slab of Zn₂SnO₄ has rearranged, moving an atom of Zn by 2.3 Å. Its bare levels are that slab's, and the work is measured against it."]}, "run_times": ["structure search with the learned potential PET-MAD and D3 (288 atoms): 2,395 s on 16 vCPUs (AMD EPYC).", "r²SCAN+rVV10 potentials and edges of a bulk crystal in our DFT code (14 atoms): 10 s on 16 vCPUs (AMD EPYC).", "HSE06 band edges of a bulk crystal in our DFT code (14 atoms): 15 s on 16 vCPUs (AMD EPYC).", "r²SCAN+rVV10 potentials and edges of a bulk crystal in our DFT code (30 atoms): 11 s on 16 vCPUs (AMD EPYC).", "HSE06 band edges of a bulk crystal in our DFT code (30 atoms): 59 s on 60 vCPUs (AMD EPYC).", "r²SCAN+rVV10 relaxation of a slab in our DFT code, 3 runs (288 atoms): 2,776 to 5,657 s each on 60 vCPUs (AMD EPYC, Intel Xeon).", "r²SCAN+rVV10 single point of a slab in our DFT code, 3 runs (288 atoms): 818 to 1,029 s each on 60 vCPUs (AMD EPYC, Intel Xeon).", "r²SCAN+rVV10 relaxation of a slab in our DFT code (168 atoms): 210 s on 16 vCPUs (AMD EPYC).", "r²SCAN+rVV10 single point of a slab in our DFT code (168 atoms): 171 s on 16 vCPUs (AMD EPYC).", "r²SCAN+rVV10 relaxation of a slab in our DFT code, 3 runs (120 atoms): 442 to 729 s each on 16 vCPUs (AMD EPYC).", "r²SCAN+rVV10 single point of a slab in our DFT code, 3 runs (120 atoms): 174 to 236 s each on 16 vCPUs (AMD EPYC)."]}